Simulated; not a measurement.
{"material": "P6₃/mmc Hf(0001) on P-3m1 SnSe₂(0001)", "family": "metals on semiconductors and insulators", "design": {"substrate": "SnSe2", "film": "Hf", "fit": 1}, "method": "One abrupt interface between two stoichiometric slabs in vacuum, at 0 K, with the film strained to the substrate. Indices are on the axes of each space group's standard setting. Each crystal was relaxed beforehand in r²SCAN+rVV10 in VASP. The learned potential PET-MAD ranked its faces and endings, and with D3 chose the arrangement, and but for magnetic metals and some other magnets set the film's thinning and inner displacements and each slab's far face, which DFT holds as they are. r²SCAN+rVV10 in our DFT code (PAW, 480 eV, dipole correction) relaxed up to 6 Å on each side of the interface, and the same atoms of each slab alone, for up to three pairs of endings. The values are those of the pair with the highest work of separation less the cost of its two cuts, which is the potential's less what the bare slabs gain in DFT. Band edges are those of the unstrained bulk crystals in HSE06, plus any spin–orbit shift from r²SCAN in VASP, lined up by the atoms' potentials in each slab's middle, and followed to the interface along any field there.", "check_against_measurements": {"summary": "The barriers were compared with published measurements on 249 pairs, whatever face was measured and with a pair's two barriers related by its measured gap, and were 0.45 eV off for electrons and 0.53 for holes (root mean square), with the largest misses on wide gaps. Their differences between two substrates under one metal beat predicting none, though for electrons only narrowly without the gaps of over 5 eV, but those between two metals on one substrate didn't: they were 0.44 eV off against 0.38, though 70% of those measured at 0.2 eV or more had the right sign. The works were compared with those of 62 pairs, mostly from liquid drops on ceramics or glass and then raised by 28% (the median by which the solid metals' calculated surface energies exceed their liquids' measured surface tensions), and were 0.76 J/m² too high on average, most of all on nitrides, SiC and diamond, and their differences were worse than predicting none (1.04 against 0.54 J/m²). The dipole is unchecked. Where two metals' barriers were calculated to differ by 0.65 eV or more, the measured difference was typically a third of that, so a ranking of metals is the calculation's, and may not hold in real contacts. The 25 electron barriers that were calculated at 0.6 eV or less, with 1.5 eV or more for holes, were 0.5 eV too low on average. About a fifth of the library was added after this comparison: most of its magnets, ordered alloys and semimetals, every crystal of over 24 atoms, and those with Pr, Nd or a noble gas. Eleven electron barriers with those metals, seven of them Cr's, were then 0.77 eV off, or 0.43 without Cr on BN, which was 2.2 eV too low. Three more were stopped unfinished.", "properties": {"electron barrier": {"bar": "missed, with an error in a change of substrate of 0.63 eV, against a bar of 0.40 and 1.31 for predicting no change", "least_change_taken_as_resolved": "0.65 eV"}, "hole barrier": {"bar": "missed, with an error in a change of substrate of 0.80 eV, against a bar of 0.40 and 1.71 for predicting no change", "least_change_taken_as_resolved": "0.8 eV"}}, "failed": {"a barrier's change between two metals on one substrate": "an error of 0.44 eV, against a bar of 0.40 and 0.38 for predicting no change", "work of separation": "an error in a change of 1.04 J/m², against a bar of 0.45 and 0.54 for predicting no change"}}, "warnings": ["Nothing tests whether the two crystals would react, or whether this interface could be grown. Other faces, endings or oxygen contents can give very different values."], "caution": "Some of these results are doubtful; see the notes after them.", "substrate": {"formula": "SnSe2", "space_group": "P-3m1", "lattice_lengths_A": [3.835, 3.835, 6.22], "face": "(0001)", "cells_in_the_ending": 1, "outer_planes_before_relaxing": "Se, Sn at 1.6 Å", "hse06_gap_eV": 1.27, "r2scan_rvv10_gap_without_spin_orbit_coupling_eV": 0.89, "spin_orbit_coupling_included": true, "bare_ionisation_energy_eV": 6.45, "bare_electron_affinity_eV": 5.18}, "film": {"formula": "Hf", "space_group": "P6_3/mmc", "lattice_lengths_A": [3.183, 3.183, 5.022], "face": "(0001)", "cells_in_the_ending": 1, "outer_planes_before_relaxing": "Hf, Hf at 2.5 Å", "note": "The lattice lengths are the unstrained crystal's, and the bare levels the strained film's.", "bare_work_function_eV": 4.62}, "fit": "13 cells of Hf(0001) on 9 of SnSe₂(0001), with [2-750] along [11-20], in 114.6 Å² and 173 atoms; the film is strained by +0.2% and +0.2% in the plane and −0.1% along its normal", "values": {"electron_barrier_eV": 0.37, "hole_barrier_eV": 0.9, "work_of_separation_J_per_m2": 3.65, "shortest_distance_across_A": 2.52, "interface_dipole_eV": -0.94}, "standard_errors": {}, "definitions": {"electron_barrier_eV": "The substrate's conduction edge less the Fermi level.", "hole_barrier_eV": "The Fermi level less the substrate's valence edge.", "work_of_separation_J_per_m2": "The energy to part the interface into two relaxed slabs, with the film still strained.", "shortest_distance_across_A": "The shortest distance between an atom of the substrate and one of the film.", "interface_dipole_eV": "How far joining raises the film's levels against the substrate's, from where a common vacuum level puts them."}, "search": ["the learned potential PET-MAD, with D3's dispersion, relaxed 32 placings, and has a work of separation of 3.66 J/m² for this one", "SnSe₂ ends, before relaxing and in one cell of its face, in Se, Sn at 1.6 Å", "Hf ends, before relaxing and in one cell of its face, in Hf, Hf at 2.5 Å"], "other_endings": [], "bonding": "shortest distance across 2.52 Å (Hf–Se, the film's atom first); contacts within 1.17 times their covalent radii and 0.7 Å of both atoms' shortest: Hf–Se 23.6 per nm² at 2.52–2.90 Å", "structure": {"cell_A": [[11.504, 0.0, 0.0], [-5.752, 9.962, 0.0], [0.0, 0.0, 48.0]], "symbols": "Se Sn Se Se Sn Se Se Sn Se Se Sn Se Se Sn Se Se Sn Se Se Sn Se Se Sn Se Se Sn Se Se Sn Se Se Sn Se Se Sn Se Se Sn Se Se Sn Se Se Sn Se Se Sn Se Se Sn Se Se Sn Se Se Sn Se Se Sn Se Se Sn Se Se Sn Se Se Sn Se Se Sn Se Se Sn Se Se Sn Se Se Sn Se Se Sn Se Se Sn Se Se Sn Se Se Sn Se Se Sn Se Se Sn Se Se Sn Se Se Sn Se Se Sn Se Hf Hf Hf Hf Hf Hf Hf Hf Hf Hf Hf Hf Hf Hf Hf Hf Hf Hf Hf Hf Hf Hf Hf Hf Hf Hf Hf Hf Hf Hf Hf Hf Hf Hf Hf Hf Hf Hf Hf Hf Hf Hf Hf Hf Hf Hf Hf Hf Hf Hf Hf Hf Hf Hf Hf Hf Hf Hf Hf Hf Hf Hf Hf Hf Hf", "substrate_atoms": 108, "positions_from_the_learned_potential_A": [[1.92, 1.11, 6.58], [0.01, 0.0, 8.15], [0.0, 2.22, 9.72], [1.92, 1.11, 12.75], [0.0, 0.0, 14.33], [0.0, 2.21, 15.9], [1.92, 1.11, 18.97], [0.0, 0.0, 20.55], [0.0, 2.21, 22.12], [1.94, 1.17, 25.13], [-5.71, 9.94, 26.61], [0.4, 2.31, 29.46], [0.01, 4.43, 6.58], [-1.91, 3.32, 8.15], [-1.91, 5.54, 9.72], [0.0, 4.43, 12.75], [-1.92, 3.32, 14.33], [-1.92, 5.53, 15.9], [0.0, 4.43, 18.97], [-1.92, 3.32, 20.55], [-1.92, 5.53, 22.12], [-0.01, 4.43, 25.24], [9.58, 3.21, 26.69], [-2.05, 5.13, 29.46], [-1.91, 7.75, 6.58], [-3.83, 6.64, 8.15], [-3.83, 8.86, 9.72], [-1.92, 7.75, 12.75], [-3.83, 6.64, 14.33], [-3.83, 8.86, 15.9], [-1.92, 7.75, 18.97], [-3.83, 6.64, 20.55], [-3.83, 8.86, 22.12], [-1.99, 7.71, 25.04], [7.62, 6.62, 26.6], [-3.2, 8.42, 29.57], [5.76, 1.11, 6.58], [3.84, 0.0, 8.15], [3.84, 2.22, 9.72], [5.75, 1.11, 12.75], [3.83, -0.0, 14.33], [3.83, 2.21, 15.9], [5.75, 1.11, 18.97], [3.83, -0.0, 20.55], [3.83, 2.21, 22.12], [5.75, 1.11, 25.04], [-1.9, 9.93, 26.59], [3.83, 1.87, 29.54], [3.84, 4.43, 6.58], [1.93, 3.32, 8.15], [1.92, 5.54, 9.72], [3.83, 4.43, 12.75], [1.92, 3.32, 14.33], [1.92, 5.53, 15.9], [3.83, 4.43, 18.97], [1.92, 3.32, 20.55], [1.92, 5.53, 22.12], [3.84, 4.5, 25.04], [2.01, 3.38, 26.69], [1.63, 5.85, 29.46], [1.92, 7.75, 6.58], [0.01, 6.64, 8.15], [0.0, 8.86, 9.72], [1.92, 7.75, 12.75], [0.0, 6.64, 14.33], [0.0, 8.86, 15.9], [1.92, 7.75, 18.97], [0.0, 6.64, 20.55], [0.0, 8.86, 22.12], [1.84, 7.74, 25.12], [-0.1, 6.7, 26.69], [0.29, 9.03, 29.54], [9.59, 1.11, 6.58], [7.68, 0.0, 8.15], [7.67, 2.22, 9.72], [9.59, 1.11, 12.75], [7.67, -0.0, 14.33], [7.67, 2.21, 15.9], [9.59, 1.11, 18.97], [7.67, -0.0, 20.55], [7.67, 2.21, 22.12], [9.64, 1.06, 25.04], [7.68, 0.04, 26.59], [7.36, 2.37, 29.54], [7.68, 4.43, 6.58], [5.76, 3.32, 8.15], [5.76, 5.54, 9.72], [7.67, 4.43, 12.75], [5.75, 3.32, 14.33], [5.75, 5.53, 15.9], [7.67, 4.43, 18.97], [5.75, 3.32, 20.55], [5.75, 5.53, 22.12], [7.71, 4.37, 25.12], [5.71, 3.32, 26.59], [5.06, 5.2, 29.56], [5.76, 7.75, 6.58], [3.84, 6.64, 8.15], [3.84, 8.86, 9.72], [5.75, 7.75, 12.75], [3.83, 6.64, 14.33], [3.83, 8.86, 15.9], [5.75, 7.75, 18.97], [3.83, 6.64, 20.55], [3.83, 8.86, 22.12], [5.75, 7.75, 25.02], [3.84, 6.7, 26.6], [3.89, 9.61, 29.57], [5.31, 2.89, 41.42], [5.76, 1.1, 39.0], [5.32, 2.89, 36.44], [5.75, 1.1, 33.77], [5.42, 2.96, 31.31], [3.1, 5.19, 41.42], [3.55, 3.4, 39.0], [3.1, 5.19, 36.44], [3.6, 3.36, 33.9], [3.17, 5.12, 31.44], [2.22, 2.12, 41.42], [2.66, 0.33, 39.0], [2.22, 2.12, 36.44], [2.65, 0.35, 33.9], [2.14, 2.21, 31.48], [0.89, 7.49, 41.42], [1.33, 5.7, 39.0], [0.89, 7.49, 36.44], [1.34, 5.63, 33.88], [0.84, 7.4, 31.48], [0.0, 4.42, 41.42], [0.45, 2.63, 39.0], [0.01, 4.42, 36.44], [0.38, 2.66, 33.88], [-0.0, 4.43, 31.0], [10.62, 1.35, 41.42], [5.31, 9.53, 39.0], [10.62, 1.36, 36.44], [5.25, 9.54, 33.96], [10.53, 1.33, 31.45], [-1.32, 9.78, 41.42], [-0.88, 8.0, 39.0], [-1.32, 9.79, 36.44], [-0.87, 8.07, 33.9], [-1.45, 9.85, 31.31], [-2.21, 6.72, 41.42], [-1.76, 4.93, 39.0], [-2.21, 6.72, 36.44], [-1.71, 4.97, 33.88], [-2.18, 6.82, 31.45], [8.41, 3.65, 41.42], [8.85, 1.87, 39.0], [8.41, 3.66, 36.44], [8.79, 1.84, 33.9], [8.51, 3.66, 31.48], [7.53, 0.59, 41.42], [2.22, 8.76, 39.0], [7.53, 0.59, 36.44], [2.2, 8.75, 33.9], [7.53, 0.46, 31.31], [-4.42, 9.02, 41.42], [-3.98, 7.23, 39.0], [-4.42, 9.02, 36.44], [-3.94, 7.28, 33.96], [-4.6, 9.11, 31.54], [6.2, 5.95, 41.42], [6.64, 4.17, 39.0], [6.2, 5.96, 36.44], [6.65, 4.16, 33.9], [6.36, 6.06, 31.54], [3.99, 8.25, 41.42], [4.43, 6.46, 39.0], [3.99, 8.25, 36.44], [4.45, 6.41, 33.96], [4.0, 8.06, 31.55]], "relaxed_positions_A": [[1.92, 1.11, 6.58], [0.01, 0.0, 8.15], [0.0, 2.22, 9.72], [1.92, 1.11, 12.75], [0.0, 0.0, 14.33], [0.0, 2.21, 15.9], [1.92, 1.11, 18.97], [0.0, 0.0, 20.55], [0.0, 2.21, 22.12], [1.95, 1.17, 25.09], [-5.68, 9.95, 26.62], [0.4, 2.37, 29.55], [0.01, 4.43, 6.58], [-1.91, 3.32, 8.15], [-1.91, 5.54, 9.72], [0.0, 4.43, 12.75], [-1.92, 3.32, 14.33], [-1.92, 5.53, 15.9], [0.0, 4.43, 18.97], [-1.92, 3.32, 20.55], [-1.92, 5.53, 22.12], [-0.0, 4.43, 25.23], [9.57, 3.22, 26.68], [-1.99, 5.11, 29.55], [-1.91, 7.75, 6.58], [-3.83, 6.64, 8.15], [-3.83, 8.86, 9.72], [-1.92, 7.75, 12.75], [-3.83, 6.64, 14.33], [-3.83, 8.86, 15.9], [-1.92, 7.75, 18.97], [-3.83, 6.64, 20.55], [-3.83, 8.86, 22.12], [-2.0, 7.7, 25.05], [7.62, 6.59, 26.62], [-3.18, 8.36, 29.6], [5.76, 1.11, 6.58], [3.84, 0.0, 8.15], [3.84, 2.22, 9.72], [5.75, 1.11, 12.75], [3.83, 0.0, 14.33], [3.83, 2.21, 15.9], [5.75, 1.11, 18.97], [3.83, 0.0, 20.55], [3.83, 2.21, 22.12], [5.75, 1.1, 24.98], [-1.88, 9.94, 26.57], [3.82, 1.8, 29.57], [3.84, 4.43, 6.58], [1.93, 3.32, 8.15], [1.92, 5.54, 9.72], [3.83, 4.43, 12.75], [1.92, 3.32, 14.33], [1.92, 5.53, 15.9], [3.83, 4.43, 18.97], [1.92, 3.32, 20.55], [1.92, 5.53, 22.12], [3.84, 4.51, 25.04], [2.02, 3.36, 26.68], [1.58, 5.81, 29.55], [1.92, 7.75, 6.58], [0.01, 6.64, 8.15], [0.0, 8.86, 9.72], [1.92, 7.75, 12.75], [0.0, 6.64, 14.33], [0.0, 8.86, 15.9], [1.92, 7.75, 18.97], [0.0, 6.64, 20.55], [0.0, 8.86, 22.12], [1.84, 7.74, 25.09], [-0.09, 6.7, 26.68], [0.36, 9.05, 29.56], [9.59, 1.11, 6.58], [7.68, 0.0, 8.15], [7.67, 2.22, 9.72], [9.59, 1.11, 12.75], [7.67, 0.0, 14.33], [7.67, 2.21, 15.9], [9.59, 1.11, 18.97], [7.67, 0.0, 20.55], [7.67, 2.21, 22.12], [9.66, 1.06, 25.05], [7.66, 0.04, 26.57], [7.32, 2.42, 29.56], [7.68, 4.43, 6.58], [5.76, 3.32, 8.15], [5.76, 5.54, 9.72], [7.67, 4.43, 12.75], [5.75, 3.32, 14.33], [5.75, 5.53, 15.9], [7.67, 4.43, 18.97], [5.75, 3.32, 20.55], [5.75, 5.53, 22.12], [7.71, 4.36, 25.09], [5.71, 3.29, 26.57], [5.0, 5.2, 29.6], [5.76, 7.75, 6.58], [3.84, 6.64, 8.15], [3.84, 8.86, 9.72], [5.75, 7.75, 12.75], [3.83, 6.64, 14.33], [3.83, 8.86, 15.9], [5.75, 7.75, 18.97], [3.83, 6.64, 20.55], [3.83, 8.86, 22.12], [5.75, 7.75, 25.04], [3.81, 6.7, 26.61], [3.94, 9.67, 29.6], [5.3, 2.89, 41.45], [5.74, 1.1, 39.03], [5.3, 2.89, 36.47], [5.75, 1.1, 33.84], [5.37, 2.94, 31.36], [3.09, 5.19, 41.45], [3.53, 3.4, 39.03], [3.09, 5.19, 36.47], [3.59, 3.38, 33.94], [3.15, 5.15, 31.51], [2.2, 2.12, 41.45], [2.65, 0.34, 39.03], [2.2, 2.13, 36.47], [2.66, 0.34, 33.94], [2.16, 2.17, 31.51], [0.88, 7.49, 41.45], [1.32, 5.7, 39.03], [0.88, 7.49, 36.47], [1.32, 5.66, 33.95], [0.86, 7.42, 31.51], [-0.01, 4.42, 41.45], [0.43, 2.64, 39.03], [-0.01, 4.43, 36.47], [0.41, 2.67, 33.95], [-0.0, 4.43, 31.31], [10.61, 1.36, 41.45], [5.3, 9.53, 39.03], [10.61, 1.36, 36.47], [5.28, 9.55, 34.0], [10.56, 1.34, 31.51], [-1.34, 9.79, 41.45], [-0.89, 8.0, 39.03], [-1.34, 9.79, 36.47], [-0.89, 8.06, 33.94], [-1.41, 9.82, 31.36], [-2.22, 6.72, 41.45], [-1.78, 4.93, 39.03], [-2.22, 6.72, 36.47], [-1.74, 4.95, 33.95], [-2.21, 6.78, 31.52], [8.4, 3.66, 41.45], [8.84, 1.87, 39.03], [8.4, 3.66, 36.47], [8.79, 1.85, 33.94], [8.47, 3.67, 31.51], [7.51, 0.59, 41.45], [2.2, 8.77, 39.03], [7.51, 0.59, 36.47], [2.2, 8.78, 33.95], [7.53, 0.51, 31.36], [-4.43, 9.02, 41.45], [-3.99, 7.23, 39.03], [-4.43, 9.02, 36.47], [-3.97, 7.26, 34.0], [-4.56, 9.07, 31.59], [6.18, 5.96, 41.45], [6.63, 4.17, 39.03], [6.19, 5.96, 36.47], [6.63, 4.17, 33.94], [6.3, 6.05, 31.58], [3.97, 8.25, 41.45], [4.42, 6.47, 39.03], [3.97, 8.26, 36.47], [4.43, 6.44, 34.0], [4.0, 8.12, 31.59]], "largest_force_eV_per_A": 0.079}, "notes_on_the_results": {"known_limit": "The crystals have begun to react or mix, which the values include, where atoms have lost at least half of their shortest bonds to their own crystal and are bonded to the other: 9 Se of SnSe₂ (from Sn to Hf). Against measurements of liquid metals on crystals with a gap, this method's works of separation did worse than predicting no change. They are those of ideal, clean faces, and can be many times the measured ones, above all on diamond, SiC and nitrides.", "warnings": ["The joined cell has rearranged, moving an atom of Se in SnSe₂ by 1.5 Å, and another search could end elsewhere."]}, "run_times": ["structure search with the learned potential PET-MAD and D3 (173 atoms): 295 s on 16 vCPUs (AMD EPYC).", "r²SCAN+rVV10 potentials and edges of a bulk crystal in our DFT code (3 atoms): 5 s on 16 vCPUs (Intel Xeon).", "HSE06 band edges of a bulk crystal in our DFT code (3 atoms): 6 s on 16 vCPUs (AMD EPYC).", "r²SCAN+rVV10 relaxation of a slab in our DFT code, 3 runs (65 to 173 atoms): 68 to 2,035 s each on 16 vCPUs (AMD EPYC, Intel Xeon).", "r²SCAN+rVV10 single point of a slab in our DFT code (173 atoms): 1,218 s on 60 vCPUs (Intel Xeon).", "r²SCAN+rVV10 single point of a slab in our DFT code, 2 runs (65 to 108 atoms): 201 to 738 s each on 16 vCPUs (AMD EPYC, Intel Xeon)."]}